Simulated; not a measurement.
{"series": "Mn clusters on W(110)", "what_changes": "the number of atoms", "about": "These values are gathered from the members' own records, and the series may have further members that aren't given here. A pair of members is compared in the methods that have both. The methods disagree on it if two put it in opposite orders, each by more than any stated margin, and it's otherwise too close to tell if one is within that margin. Signs are counted likewise. A percentage is null where the mean size is within the margin. Agreement between methods doesn't show that they're right.", "quantities": [{"quantity": "binding of the last atom, against a lone adatom, in eV", "methods_and_checks": ["Slab DFT in our DFT code, on the lowest flat and heaped clusters that a search with learned potentials and DFT found. Each semilocal method relaxed those, and any hybrid's or VASP's values are single points. A positive binding is a gain. One that breaks or much stretches a bond of the slab counts as reacted, and is used only where no other was found, or where most clusters react. A cluster is heaped if an atom sits on top of others, or stands over 1.2 Å above one and clearly further from the slab, so an upright one counts. Any other is called flat, and can be tilted, puckered or even three-dimensional. Either may be a saddle. This method missed our own marks against measurements. In r²SCAN+rVV10, dimers' binding on metals had a median error of 47% (0.09 eV; always guessing the measured median gives 34%), too strong in 6 of 14, with the right sign in 10 of 11 changes over 0.1 eV. Lone atoms' binding, nearly all on metals, had a median error of 26% (0.53 eV; always guessing the measured median gives 15%), too strong in 21 of 26, with the right sign in 48 of 62 changes over 0.1 eV. Whether the flat cluster of six is the lower gave the observed wetting in 50 of 59 pairs, and wrongly said 'wets' in 9 and 'does not wet' in 0, while guessing that metals alone are wetted gets 50. No nitride, silica or passivated face was among these. The search can miss a form's lowest cluster, and the slab, its mesh or a sheet's cell can be too small. A search of twice the effort from another seed, on 25 random pairs whose surface mostly stays intact, ended over 0.1 eV lower for 8 of 129 structures and as much higher for 1 (by at most 1.2 eV, or 11% of that one's binding against free atoms). It found 6 forms that the first hadn't, and missed 3. With a denser mesh (and a metal one layer thicker) or a wider sheet, the binding per atom of 12 clusters of four against free atoms moved by at most 0.09 eV (2%). Heaped less flat moved by at most 0.11 eV (10% of its mean size), but for one case whose new search missed the lowest heap, by 2.0 eV."], "members": [{"member": "2 atoms", "r²SCAN+rVV10": 0.16, "RPBE": 0.2, "PBEsol": 0.33}, {"member": "3 atoms", "r²SCAN+rVV10": 0.29, "RPBE": 0.27, "PBEsol": 0.42}, {"member": "4 atoms", "r²SCAN+rVV10": 0.32, "RPBE": 0.27, "PBEsol": 0.33}, {"member": "5 atoms", "r²SCAN+rVV10": 0.37, "RPBE": 0.41, "PBEsol": 0.64}, {"member": "6 atoms", "r²SCAN+rVV10": 0.51, "RPBE": 0.42, "PBEsol": 0.58}], "agreement": {"margin": 0.05, "all methods": {"on_each_member's_sign": {"agree": 5, "disagree": 0}, "on_each_pair's_order": {"agree": 6, "disagree": 1, "too_close_to_tell": 3}}, "RPBE against r²SCAN+rVV10": {"on_each_member's_sign": {"agree": 5, "disagree": 0}, "on_each_pair's_order": {"agree": 7, "disagree": 0, "too_close_to_tell": 3}, "mean_difference": -0.016, "mean_absolute_difference_as_percent_of_the_mean_size": 14.5, "mean_absolute_difference_in_changes_between_members_as_percent_of_their_mean_size": 44.9}, "PBEsol against r²SCAN+rVV10": {"on_each_member's_sign": {"agree": 5, "disagree": 0}, "on_each_pair's_order": {"agree": 6, "disagree": 1, "too_close_to_tell": 3}, "mean_difference": 0.13, "mean_absolute_difference_as_percent_of_the_mean_size": 39.4, "mean_absolute_difference_in_changes_between_members_as_percent_of_their_mean_size": 79.5}}}, {"quantity": "heaped less flat, for the whole cluster (positive if flat is lower), in eV", "methods_and_checks": ["Slab DFT in our DFT code, on the lowest flat and heaped clusters that a search with learned potentials and DFT found. Each semilocal method relaxed those, and any hybrid's or VASP's values are single points. A positive binding is a gain. One that breaks or much stretches a bond of the slab counts as reacted, and is used only where no other was found, or where most clusters react. A cluster is heaped if an atom sits on top of others, or stands over 1.2 Å above one and clearly further from the slab, so an upright one counts. Any other is called flat, and can be tilted, puckered or even three-dimensional. Either may be a saddle. This method missed our own marks against measurements. In r²SCAN+rVV10, dimers' binding on metals had a median error of 47% (0.09 eV; always guessing the measured median gives 34%), too strong in 6 of 14, with the right sign in 10 of 11 changes over 0.1 eV. Lone atoms' binding, nearly all on metals, had a median error of 26% (0.53 eV; always guessing the measured median gives 15%), too strong in 21 of 26, with the right sign in 48 of 62 changes over 0.1 eV. Whether the flat cluster of six is the lower gave the observed wetting in 50 of 59 pairs, and wrongly said 'wets' in 9 and 'does not wet' in 0, while guessing that metals alone are wetted gets 50. No nitride, silica or passivated face was among these. The search can miss a form's lowest cluster, and the slab, its mesh or a sheet's cell can be too small. A search of twice the effort from another seed, on 25 random pairs whose surface mostly stays intact, ended over 0.1 eV lower for 8 of 129 structures and as much higher for 1 (by at most 1.2 eV, or 11% of that one's binding against free atoms). It found 6 forms that the first hadn't, and missed 3. With a denser mesh (and a metal one layer thicker) or a wider sheet, the binding per atom of 12 clusters of four against free atoms moved by at most 0.09 eV (2%). Heaped less flat moved by at most 0.11 eV (10% of its mean size), but for one case whose new search missed the lowest heap, by 2.0 eV."], "members": [{"member": "4 atoms", "r²SCAN+rVV10": 1.79, "RPBE": 1.4, "PBEsol": 1.41}, {"member": "5 atoms", "r²SCAN+rVV10": 1.48, "RPBE": 1.19, "PBEsol": 1.17}, {"member": "6 atoms", "r²SCAN+rVV10": 1.58, "RPBE": 1.23, "PBEsol": 1.18}], "agreement": {"margin": 0.05, "all methods": {"on_each_member's_sign": {"agree": 3, "disagree": 0}, "on_each_pair's_order": {"agree": 2, "disagree": 0, "too_close_to_tell": 1}}, "RPBE against r²SCAN+rVV10": {"on_each_member's_sign": {"agree": 3, "disagree": 0}, "on_each_pair's_order": {"agree": 2, "disagree": 0, "too_close_to_tell": 1}, "mean_difference": -0.343, "mean_absolute_difference_as_percent_of_the_mean_size": 21.2, "mean_absolute_difference_in_changes_between_members_as_percent_of_their_mean_size": 32.3}, "PBEsol against r²SCAN+rVV10": {"on_each_member's_sign": {"agree": 3, "disagree": 0}, "on_each_pair's_order": {"agree": 2, "disagree": 0, "too_close_to_tell": 1}, "mean_difference": -0.363, "mean_absolute_difference_as_percent_of_the_mean_size": 22.5, "mean_absolute_difference_in_changes_between_members_as_percent_of_their_mean_size": 29.0}}}]}